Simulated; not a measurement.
{"series": "Pairs of a vacancy of S with a defect on a site of Zn in zinc-blende ZnS, at the charge -1", "what_changes": "the partner", "about": "These values are gathered from the members' own records, and the series may have further members that aren't given here. A pair of members is compared in the methods that have both. The methods disagree on it if two put it in opposite orders, each by more than any stated margin, and it's otherwise too close to tell if one is within that margin. Signs are counted likewise. A percentage is null where the mean size is within the margin. Agreement between methods doesn't show that they're right.", "quantities": [{"quantity": "the relaxation volume with the Fermi level tied to the valence band's edge, in Å³", "methods_and_checks": ["Plane-wave PAW DFT, from supercells' stresses, with each method on its own lattice. Against measurements, and as a share of their mean size, HSE06 missed the volumes of 12 dopants in Si, Ge, GaAs and diamond by 20% on average, the pressure shifts of 16 levels in Si, Ge, GaAs and InP by 19%, and the traceless dipoles of 6 defects in Si and diamond by 26%, with every clear sign right. Most of those levels' shifts are largely the band's own. No other host was checked, and so no oxide or nitride."], "members": [{"member": "Ag on a site of Zn", "HSE06": -23.2, "DD-r²SCAN": -23.5, "r²SCAN": -24.1}, {"member": "Al on a site of Zn", "HSE06": -17.8, "DD-r²SCAN": -18.1, "r²SCAN": -18.6}, {"member": "Na on a site of Zn", "HSE06": -13.8, "DD-r²SCAN": -14.8, "r²SCAN": -15.5}], "agreement": {"margin": 0.7, "all methods": {"on_each_member's_sign": {"agree": 3, "disagree": 0}, "on_each_pair's_order": {"agree": 3, "disagree": 0}}, "DD-r²SCAN against HSE06": {"on_each_member's_sign": {"agree": 3, "disagree": 0}, "on_each_pair's_order": {"agree": 3, "disagree": 0}, "mean_difference": -0.533, "mean_absolute_difference_as_percent_of_the_mean_size": 2.9, "mean_absolute_difference_in_changes_between_members_as_percent_of_their_mean_size": 7.4}, "r²SCAN against HSE06": {"on_each_member's_sign": {"agree": 3, "disagree": 0}, "on_each_pair's_order": {"agree": 3, "disagree": 0}, "mean_difference": -1.13, "mean_absolute_difference_as_percent_of_the_mean_size": 6.2, "mean_absolute_difference_in_changes_between_members_as_percent_of_their_mean_size": 9.6}}}]}